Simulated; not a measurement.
{"material": "P2₁3 CoSi(110) on P2/c Lu₂WO₆(001)", "family": "metals on semiconductors and insulators", "design": {"substrate": "Lu2WO6", "film": "CoSi", "fit": 1}, "method": "One abrupt interface between two stoichiometric slabs in vacuum, at 0 K, with the film strained to the substrate. Indices are on the axes of each space group's standard setting. Each crystal was relaxed beforehand in r²SCAN+rVV10 in VASP. The learned potential PET-MAD ranked its faces and endings, and with D3 chose the arrangement, and but for magnetic metals and some other magnets set the film's thinning and inner displacements and each slab's far face, which DFT holds as they are. r²SCAN+rVV10 in our DFT code (PAW, 480 eV, dipole correction) relaxed up to 6 Å on each side of the interface, and the same atoms of each slab alone, for up to three pairs of endings. The values are those of the pair with the highest work of separation less the cost of its two cuts, which is the potential's less what the bare slabs gain in DFT. Band edges are those of the unstrained bulk crystals in HSE06, plus any spin–orbit shift from r²SCAN in VASP, lined up by the atoms' potentials in each slab's middle, and followed to the interface along any field there.", "check_against_measurements": {"summary": "The barriers were compared with published measurements on 249 pairs, whatever face was measured and with a pair's two barriers related by its measured gap, and were 0.45 eV off for electrons and 0.53 for holes (root mean square), with the largest misses on wide gaps. Their differences between two substrates under one metal beat predicting none, though for electrons only narrowly without the gaps of over 5 eV, but those between two metals on one substrate didn't: they were 0.44 eV off against 0.38, though 70% of those measured at 0.2 eV or more had the right sign. The works were compared with those of 62 pairs, mostly from liquid drops on ceramics or glass and then raised by 28% (the median by which the solid metals' calculated surface energies exceed their liquids' measured surface tensions), and were 0.76 J/m² too high on average, most of all on nitrides, SiC and diamond, and their differences were worse than predicting none (1.04 against 0.54 J/m²). The dipole is unchecked. Where two metals' barriers were calculated to differ by 0.65 eV or more, the measured difference was typically a third of that, so a ranking of metals is the calculation's, and may not hold in real contacts. The 25 electron barriers that were calculated at 0.6 eV or less, with 1.5 eV or more for holes, were 0.5 eV too low on average. About a fifth of the library was added after this comparison: most of its magnets, ordered alloys and semimetals, every crystal of over 24 atoms, and those with Pr, Nd or a noble gas. Eleven electron barriers with those metals, seven of them Cr's, were then 0.77 eV off, or 0.43 without Cr on BN, which was 2.2 eV too low. Three more were stopped unfinished.", "properties": {"electron barrier": {"bar": "missed, with an error in a change of substrate of 0.63 eV, against a bar of 0.40 and 1.31 for predicting no change", "least_change_taken_as_resolved": "0.65 eV"}, "hole barrier": {"bar": "missed, with an error in a change of substrate of 0.80 eV, against a bar of 0.40 and 1.71 for predicting no change", "least_change_taken_as_resolved": "0.8 eV"}}, "failed": {"a barrier's change between two metals on one substrate": "an error of 0.44 eV, against a bar of 0.40 and 0.38 for predicting no change", "work of separation": "an error in a change of 1.04 J/m², against a bar of 0.45 and 0.54 for predicting no change"}}, "known_limit": "Against measurements of liquid metals on crystals with a gap, this method's works of separation did worse than predicting no change. They are those of ideal, clean faces, and can be many times the measured ones, above all on diamond, SiC and nitrides. Where our DFT code holds a lanthanide's 4f shell in the core, it uses pslibrary's PAW files with an added f projector. That projector was set by agreement with VASP, so a repeat in VASP isn't wholly independent.", "warnings": ["The 4f electrons of Lu are held in the core, as for a trivalent atom, by pslibrary's PAW files with an added f projector that was set by agreement with VASP.", "Only those faces of Lu₂WO₆ that have small cells were tried, so it may have one of lower energy.", "Nothing tests how far the two crystals would react in time, or whether this interface could be grown. Other faces, endings or oxygen contents can give very different values."], "caution": "Some of these results are doubtful; see the notes after them.", "substrate": {"formula": "Lu2WO6", "space_group": "P2/c", "lattice_lengths_A": [7.454, 5.209, 11.105], "face": "(001)", "cells_in_the_ending": 1, "outer_planes_before_relaxing": "LuO₂, WO₂ at 0.6 Å, Lu₂O₂ at 2.0 Å, O₂ at 2.4 Å", "on_the_relaxed_bare_face": "each element's outermost atom lies at a depth of 0.0 Å for O, 0.3 Å for Lu and 0.7 Å for W", "hse06_gap_eV": 4.74, "r2scan_rvv10_gap_without_spin_orbit_coupling_eV": 3.73, "spin_orbit_coupling_included": true, "bare_ionisation_energy_eV": 7.8, "bare_electron_affinity_eV": 3.06}, "film": {"formula": "CoSi", "space_group": "P2_13", "lattice_lengths_A": [4.376, 4.376, 4.376], "face": "(110)", "cells_in_the_ending": 1, "outer_planes_before_relaxing": "Si, CoSi at 0.6 Å, Co₂ at 1.4 Å, CoSi at 2.1 Å", "on_the_relaxed_bare_face": "each element's outermost atom lies at a depth of 0.0 Å for Si and 0.6 Å for Co", "note": "The lattice lengths are the unstrained crystal's, and the bare levels the strained film's.", "bare_work_function_eV": 5.04}, "fit": "3 cells of CoSi(110) on 2 of Lu₂WO₆(001), with [1-11] along [100], in 77.7 Å² and 240 atoms; the film is strained by −1.7% and −2.8% in the plane and +1.9% along its normal", "values": {"electron_barrier_eV": 0.87, "hole_barrier_eV": 3.87, "work_of_separation_J_per_m2": 1.65, "shortest_distance_across_A": 1.66, "interface_dipole_eV": 1.11}, "standard_errors": {}, "definitions": {"electron_barrier_eV": "The substrate's conduction edge less the Fermi level.", "hole_barrier_eV": "The Fermi level less the substrate's valence edge.", "work_of_separation_J_per_m2": "The energy to part the interface into two relaxed slabs, with the film still strained.", "shortest_distance_across_A": "The shortest distance between an atom of the substrate and one of the film.", "interface_dipole_eV": "How far joining raises the film's levels against the substrate's, from where a common vacuum level puts them."}, "search": ["the learned potential PET-MAD, with D3's dispersion, relaxed 64 placings of 2 pairs of endings, and has a work of separation of 1.72 J/m² for this one", "Lu₂WO₆ ends, before relaxing and in one cell of its face, in LuO₂, WO₂ at 0.6 Å, Lu₂O₂ at 2.0 Å, O₂ at 2.4 Å", "CoSi ends, before relaxing and in one cell of its face, in Si, CoSi at 0.6 Å, Co₂ at 1.4 Å, CoSi at 2.1 Å", "CoSi is chiral, and the search may have laid it in either hand"], "other_endings": ["in the same DFT with Lu₂WO₆ ending in O, LuO at 1.3 Å, WO₂ at 1.7 Å, Lu₂O₂ at 3.1 Å (the cut goes through a plane of LuO₂, and leaves it partly filled, with O), which ranks 0.39 J/m² behind: electron barrier 0.46 eV, hole barrier 4.29 eV, dipole +1.24 eV and work of separation 1.18 J/m², with a bare ionisation energy of 8.09 eV for Lu₂WO₆ and Si–O nearest across (its joined cell's furthest atom, of Lu, moved 0.90 Å)"], "bonding": "shortest distance across 1.66 Å (Si–O, the film's atom first); contacts within 1.17 times their covalent radii and 0.7 Å of both atoms' shortest: Si–O 5.2 per nm² at 1.66–1.76 Å, Si–W 2.6 per nm² at 2.52–3.05 Å, Co–Lu 2.6 per nm² at 2.64–2.95 Å", "structure": {"cell_A": [[0.0, 7.454, 0.0], [-10.417, 0.0, 0.0], [0.0, 0.0, 48.0]], "symbols": "O O Lu O W O O O Lu Lu O O W O O Lu O O O O Lu O W O O O Lu Lu O O W O O Lu O O O O Lu O W O O O Lu Lu O O W O O Lu O O O O Lu O W O O O Lu Lu O O W O O Lu O O O O Lu O W O O O Lu Lu O O W O O Lu O O O O Lu O W O O O Lu Lu O O W O O Lu O O O O Lu O W O O O Lu Lu O O W O O Lu O O O O Lu O W O O O Lu Lu O O W O O Lu O O Si Co Si Co Co Co Si Si Si Co Si Co Co Co Si Si Si Co Si Co Co Co Si Si Si Co Si Co Co Co Si Si Si Co Si Co Co Co Si Si Si Co Si Co Co Co Si Si Si Co Si Co Co Co Si Si Si Co Si Co Co Co Si Si Si Co Si Co Co Co Si Si Si Co Si Co Co Co Si Si Si Co Si Co Co Co Si Si Si Co Si Co Co Co Si Si", "substrate_atoms": 144, "positions_from_the_learned_potential_A": [[-1.51, 3.15, 7.19], [-0.17, 6.75, 7.09], [-3.35, 3.94, 7.32], [-2.87, 6.14, 7.35], [-3.96, 0.18, 7.72], [-4.04, 1.78, 6.94], [-4.93, 4.49, 8.85], [-2.47, 0.7, 8.96], [-1.01, 2.48, 9.07], [-1.29, 6.09, 8.98], [-2.5, 4.09, 9.38], [-4.99, 0.38, 9.31], [-3.96, 4.48, 10.63], [-4.46, 2.71, 10.59], [-2.81, 6.12, 10.68], [-3.53, 0.71, 10.98], [-0.18, 5.59, 11.02], [-1.83, 2.05, 11.3], [-3.39, 4.29, 12.39], [-5.04, 0.74, 12.57], [-1.64, 5.61, 12.68], [-2.41, 0.18, 12.95], [-1.28, 1.84, 13.04], [-0.73, 3.6, 13.04], [-0.19, 5.97, 14.25], [-2.7, 2.25, 14.3], [-4.25, 3.88, 14.51], [-3.97, 0.15, 14.51], [-2.7, 5.51, 14.73], [-0.19, 1.79, 14.77], [-1.28, 5.92, 15.99], [-0.73, 4.16, 15.99], [-2.41, 0.12, 16.08], [-1.64, 2.15, 16.35], [-5.04, 7.02, 16.46], [-3.39, 3.47, 16.64], [-1.82, 5.72, 17.75], [-0.17, 2.17, 17.94], [-3.57, 7.04, 18.04], [-2.8, 1.61, 18.31], [-3.93, 3.27, 18.41], [-4.48, 5.03, 18.41], [-5.02, 7.4, 19.62], [-2.5, 3.68, 19.66], [-0.96, 5.31, 19.88], [-1.24, 1.58, 19.88], [-2.5, 6.94, 20.09], [-5.02, 3.22, 20.14], [-3.93, 7.35, 21.35], [-4.48, 5.59, 21.35], [-2.8, 1.55, 21.45], [-3.57, 3.58, 21.72], [-0.17, 0.99, 21.82], [-1.82, 4.9, 22.01], [-3.38, 7.17, 23.14], [-5.02, 3.67, 23.38], [-1.63, 1.03, 23.41], [-2.4, 3.03, 23.72], [-1.26, 4.71, 23.75], [-0.7, 6.46, 23.77], [-0.14, 1.38, 25.1], [-2.69, 5.13, 24.95], [-4.17, 6.67, 25.23], [-3.82, 3.23, 25.4], [-2.78, 0.91, 25.57], [-0.17, 4.65, 25.5], [-1.31, 1.37, 26.71], [-0.79, 7.0, 26.77], [-2.16, 3.02, 26.77], [-1.14, 4.91, 27.42], [-5.08, 2.58, 27.39], [-3.24, 5.37, 27.67], [-6.72, 3.15, 7.19], [-5.38, 6.75, 7.09], [-8.56, 3.94, 7.32], [-8.08, 6.14, 7.35], [-9.17, 0.18, 7.72], [-9.25, 1.78, 6.94], [-10.14, 4.49, 8.85], [-7.68, 0.7, 8.96], [-6.22, 2.48, 9.07], [-6.5, 6.09, 8.98], [-7.71, 4.09, 9.38], [-10.2, 0.38, 9.31], [-9.17, 4.48, 10.63], [-9.67, 2.71, 10.59], [-8.02, 6.12, 10.68], [-8.74, 0.71, 10.98], [-5.39, 5.59, 11.02], [-7.04, 2.05, 11.3], [-8.59, 4.29, 12.39], [-10.25, 0.74, 12.57], [-6.85, 5.61, 12.68], [-7.62, 0.18, 12.95], [-6.49, 1.84, 13.04], [-5.94, 3.6, 13.04], [-5.39, 5.97, 14.25], [-7.91, 2.25, 14.3], [-9.46, 3.88, 14.51], [-9.17, 0.15, 14.51], [-7.91, 5.51, 14.73], [-5.39, 1.79, 14.77], [-6.49, 5.92, 15.99], [-5.94, 4.16, 15.99], [-7.62, 0.12, 16.08], [-6.85, 2.15, 16.35], [-10.25, 7.02, 16.46], [-8.59, 3.47, 16.64], [-7.03, 5.72, 17.75], [-5.37, 2.17, 17.94], [-8.78, 7.04, 18.04], [-8.01, 1.61, 18.31], [-9.14, 3.27, 18.41], [-9.69, 5.03, 18.41], [-10.23, 7.4, 19.62], [-7.71, 3.68, 19.66], [-6.17, 5.31, 19.88], [-6.45, 1.58, 19.88], [-7.71, 6.94, 20.09], [-10.23, 3.22, 20.14], [-9.14, 7.35, 21.35], [-9.69, 5.59, 21.35], [-8.01, 1.55, 21.45], [-8.78, 3.58, 21.72], [-5.37, 0.99, 21.82], [-7.03, 4.9, 22.01], [-8.59, 7.14, 23.12], [-10.26, 3.56, 23.33], [-6.89, 1.02, 23.35], [-7.59, 3.05, 23.72], [-6.47, 4.75, 23.75], [-5.9, 6.51, 23.81], [-5.37, 1.55, 25.01], [-7.87, 5.13, 25.03], [-9.51, 6.69, 25.28], [-9.14, 3.05, 25.32], [-7.92, 0.87, 25.49], [-5.34, 4.77, 25.56], [-6.43, 1.47, 26.51], [-5.94, 7.22, 26.95], [-7.51, 2.97, 26.83], [-6.82, 5.08, 27.07], [-10.18, 2.51, 27.44], [-8.9, 5.79, 27.39], [-4.54, 0.74, 41.06], [-10.07, 4.03, 40.47], [-1.72, 3.24, 40.53], [-3.69, 4.08, 39.82], [-2.9, 1.53, 39.64], [-1.5, 5.08, 38.9], [-4.96, 2.38, 39.1], [-0.1, 3.3, 38.37], [-2.71, 3.26, 38.0], [-1.36, 1.54, 37.39], [-3.45, 0.8, 37.42], [-5.47, 1.55, 36.73], [-1.14, 4.03, 36.48], [-3.24, 2.59, 35.84], [-3.24, 4.84, 35.83], [-1.84, 0.8, 35.26], [-4.44, 0.8, 34.87], [-10.04, 4.03, 34.27], [-1.72, 3.28, 34.28], [-3.75, 4.04, 33.64], [-2.87, 1.54, 33.38], [-1.49, 5.07, 32.73], [-4.98, 2.35, 32.7], [-0.08, 3.3, 32.07], [-2.69, 3.32, 31.76], [-1.38, 1.56, 31.22], [-3.48, 0.78, 31.06], [-5.48, 1.56, 30.52], [-1.14, 3.97, 30.2], [-3.22, 2.67, 29.74], [-3.29, 4.99, 29.28], [-1.86, 0.82, 29.13], [-8.01, 3.22, 41.06], [-3.12, 6.52, 40.47], [-5.19, 5.72, 40.53], [-7.17, 6.56, 39.82], [-6.37, 4.02, 39.64], [-4.97, 0.11, 38.9], [-8.43, 4.87, 39.1], [-3.57, 5.78, 38.37], [-6.18, 5.75, 38.0], [-4.84, 4.03, 37.39], [-6.92, 3.29, 37.42], [-8.95, 4.04, 36.73], [-4.62, 6.51, 36.48], [-6.71, 5.07, 35.84], [-6.71, 7.32, 35.83], [-5.31, 3.29, 35.26], [-7.91, 3.29, 34.87], [-3.1, 6.52, 34.28], [-5.2, 5.77, 34.28], [-7.23, 6.52, 33.64], [-6.35, 4.02, 33.39], [-4.98, 0.12, 32.76], [-8.46, 4.82, 32.68], [-3.55, 5.78, 32.13], [-6.17, 5.76, 31.79], [-4.85, 4.03, 31.22], [-6.97, 3.22, 31.03], [-8.95, 4.03, 30.43], [-4.64, 6.47, 30.35], [-6.67, 5.03, 29.69], [-6.65, 7.29, 29.6], [-5.29, 3.23, 29.03], [-1.06, 5.7, 41.06], [-6.59, 1.55, 40.47], [-8.67, 0.75, 40.53], [-0.22, 1.59, 39.82], [-9.84, 6.5, 39.64], [-8.44, 2.6, 38.9], [-1.49, 7.35, 39.1], [-7.04, 0.81, 38.37], [-9.66, 0.78, 38.0], [-8.31, 6.51, 37.39], [-10.39, 5.77, 37.42], [-2.0, 6.52, 36.73], [-8.09, 1.54, 36.48], [-10.18, 0.1, 35.84], [-10.19, 2.35, 35.83], [-8.79, 5.77, 35.26], [-0.97, 5.77, 34.87], [-6.58, 1.55, 34.28], [-8.67, 0.8, 34.27], [-0.27, 1.55, 33.62], [-9.82, 6.5, 33.37], [-8.45, 2.59, 32.72], [-1.51, 7.31, 32.69], [-7.04, 0.81, 32.11], [-9.64, 0.81, 31.74], [-8.3, 6.49, 31.2], [-0.01, 5.71, 31.02], [-2.01, 6.52, 30.5], [-8.1, 1.45, 30.2], [-10.18, 0.13, 29.74], [-10.08, 2.43, 29.18], [-8.77, 5.8, 29.05]], "relaxed_positions_A": [[-1.51, 3.15, 7.19], [-0.17, 6.75, 7.09], [-3.35, 3.94, 7.32], [-2.87, 6.14, 7.35], [-3.96, 0.18, 7.72], [-4.04, 1.78, 6.94], [-4.93, 4.49, 8.85], [-2.47, 0.7, 8.96], [-1.01, 2.48, 9.07], [-1.29, 6.09, 8.98], [-2.5, 4.09, 9.38], [-4.99, 0.38, 9.31], [-3.96, 4.48, 10.63], [-4.46, 2.71, 10.59], [-2.81, 6.12, 10.68], [-3.53, 0.71, 10.98], [-0.18, 5.59, 11.02], [-1.83, 2.05, 11.3], [-3.39, 4.29, 12.39], [-5.04, 0.74, 12.57], [-1.64, 5.61, 12.68], [-2.41, 0.18, 12.95], [-1.28, 1.84, 13.04], [-0.73, 3.6, 13.04], [-0.19, 5.97, 14.25], [-2.7, 2.25, 14.3], [-4.25, 3.88, 14.51], [-3.97, 0.15, 14.51], [-2.7, 5.51, 14.73], [-0.19, 1.79, 14.77], [-1.28, 5.92, 15.99], [-0.73, 4.16, 15.99], [-2.41, 0.12, 16.08], [-1.64, 2.15, 16.35], [-5.04, 7.02, 16.46], [-3.39, 3.47, 16.64], [-1.82, 5.72, 17.75], [-0.17, 2.17, 17.94], [-3.57, 7.04, 18.04], [-2.8, 1.61, 18.31], [-3.93, 3.27, 18.41], [-4.48, 5.03, 18.41], [-5.02, 7.4, 19.62], [-2.5, 3.68, 19.66], [-0.96, 5.31, 19.88], [-1.24, 1.58, 19.88], [-2.5, 6.94, 20.09], [-5.02, 3.22, 20.14], [-3.93, 7.35, 21.35], [-4.48, 5.59, 21.35], [-2.8, 1.55, 21.45], [-3.57, 3.58, 21.72], [-0.17, 0.99, 21.82], [-1.82, 4.9, 22.01], [-3.39, 7.16, 23.12], [-5.04, 3.58, 23.31], [-1.65, 1.01, 23.41], [-2.41, 3.01, 23.68], [-1.28, 4.69, 23.76], [-0.73, 6.46, 23.77], [-0.13, 1.36, 25.04], [-2.71, 5.09, 24.94], [-4.21, 6.66, 25.29], [-3.88, 3.11, 25.34], [-2.78, 0.88, 25.47], [-0.15, 4.64, 25.44], [-1.31, 1.35, 26.65], [-0.8, 6.99, 26.73], [-2.22, 3.0, 26.69], [-1.22, 4.86, 27.27], [-5.12, 2.61, 27.33], [-3.26, 5.45, 27.54], [-6.72, 3.15, 7.19], [-5.38, 6.75, 7.09], [-8.56, 3.94, 7.32], [-8.08, 6.14, 7.35], [-9.17, 0.18, 7.72], [-9.25, 1.78, 6.94], [-10.14, 4.49, 8.85], [-7.68, 0.7, 8.96], [-6.22, 2.48, 9.07], [-6.5, 6.09, 8.98], [-7.71, 4.09, 9.38], [-10.2, 0.38, 9.31], [-9.17, 4.48, 10.63], [-9.67, 2.71, 10.59], [-8.02, 6.12, 10.68], [-8.74, 0.71, 10.98], [-5.39, 5.59, 11.02], [-7.04, 2.05, 11.3], [-8.59, 4.29, 12.39], [-10.25, 0.74, 12.57], [-6.85, 5.61, 12.68], [-7.62, 0.18, 12.95], [-6.49, 1.84, 13.04], [-5.94, 3.6, 13.04], [-5.39, 5.97, 14.25], [-7.91, 2.25, 14.3], [-9.46, 3.88, 14.51], [-9.17, 0.15, 14.51], [-7.91, 5.51, 14.73], [-5.39, 1.79, 14.77], [-6.49, 5.92, 15.99], [-5.94, 4.16, 15.99], [-7.62, 0.12, 16.08], [-6.85, 2.15, 16.35], [-10.25, 7.02, 16.46], [-8.59, 3.47, 16.64], [-7.03, 5.72, 17.75], [-5.37, 2.17, 17.94], [-8.78, 7.04, 18.04], [-8.01, 1.61, 18.31], [-9.14, 3.27, 18.41], [-9.69, 5.03, 18.41], [-10.23, 7.4, 19.62], [-7.71, 3.68, 19.66], [-6.17, 5.31, 19.88], [-6.45, 1.58, 19.88], [-7.71, 6.94, 20.09], [-10.23, 3.22, 20.14], [-9.14, 7.35, 21.35], [-9.69, 5.59, 21.35], [-8.01, 1.55, 21.45], [-8.78, 3.58, 21.72], [-5.37, 0.99, 21.82], [-7.03, 4.9, 22.01], [-8.58, 7.15, 23.11], [-10.26, 3.55, 23.29], [-6.85, 1.0, 23.4], [-7.6, 3.02, 23.69], [-6.46, 4.7, 23.74], [-5.9, 6.47, 23.8], [-5.39, 1.47, 25.07], [-7.9, 5.1, 24.97], [-9.52, 6.7, 25.26], [-9.14, 3.02, 25.29], [-7.94, 0.84, 25.49], [-5.37, 4.68, 25.48], [-6.51, 1.39, 26.62], [-5.89, 7.05, 26.74], [-7.55, 2.96, 26.79], [-6.86, 5.07, 26.96], [-10.24, 2.63, 27.36], [-8.89, 5.85, 27.28], [-4.55, 0.85, 41.0], [-10.08, 4.15, 40.41], [-1.73, 3.35, 40.47], [-3.7, 4.19, 39.76], [-2.91, 1.65, 39.58], [-1.51, 5.2, 38.84], [-4.97, 2.5, 39.04], [-0.11, 3.41, 38.31], [-2.72, 3.38, 37.95], [-1.37, 1.66, 37.33], [-3.46, 0.92, 37.37], [-5.49, 1.67, 36.68], [-1.16, 4.14, 36.43], [-3.25, 2.7, 35.79], [-3.25, 4.95, 35.77], [-1.85, 0.92, 35.21], [-4.45, 0.92, 34.81], [-10.05, 4.15, 34.18], [-1.73, 3.39, 34.21], [-3.76, 4.16, 33.57], [-2.88, 1.65, 33.3], [-1.5, 5.18, 32.64], [-4.99, 2.47, 32.64], [-0.08, 3.42, 31.98], [-2.7, 3.43, 31.69], [-1.39, 1.67, 31.1], [-3.49, 0.91, 31.03], [-5.46, 1.69, 30.44], [-1.17, 4.08, 30.12], [-3.24, 2.83, 29.64], [-3.33, 5.15, 29.18], [-1.94, 0.9, 29.05], [-8.02, 3.33, 41.0], [-3.13, 6.63, 40.41], [-5.21, 5.84, 40.47], [-7.18, 6.68, 39.76], [-6.38, 4.13, 39.58], [-4.98, 0.23, 38.84], [-8.44, 4.98, 39.04], [-3.58, 5.9, 38.31], [-6.19, 5.86, 37.95], [-4.85, 4.14, 37.33], [-6.93, 3.4, 37.37], [-8.96, 4.15, 36.68], [-4.63, 6.63, 36.43], [-6.72, 5.19, 35.79], [-6.72, 7.44, 35.77], [-5.32, 3.4, 35.21], [-7.92, 3.4, 34.81], [-3.1, 6.63, 34.2], [-5.21, 5.88, 34.22], [-7.24, 6.65, 33.57], [-6.36, 4.14, 33.3], [-4.99, 0.23, 32.68], [-8.45, 4.94, 32.6], [-3.57, 5.9, 32.06], [-6.19, 5.89, 31.7], [-4.87, 4.15, 31.11], [-6.99, 3.35, 30.94], [-8.95, 4.17, 30.3], [-4.63, 6.6, 30.26], [-6.66, 5.19, 29.59], [-6.6, 7.47, 29.35], [-5.31, 3.34, 28.92], [-1.07, 5.82, 41.0], [-6.6, 1.66, 40.41], [-8.68, 0.87, 40.47], [-0.23, 1.71, 39.76], [-9.85, 6.62, 39.58], [-8.45, 2.71, 38.84], [-1.5, 7.47, 39.04], [-7.05, 0.93, 38.31], [-9.67, 0.89, 37.95], [-8.32, 6.62, 37.33], [-10.41, 5.89, 37.37], [-2.01, 6.64, 36.68], [-8.1, 1.66, 36.43], [-10.19, 0.22, 35.79], [-10.2, 2.47, 35.77], [-8.8, 5.89, 35.21], [-0.98, 5.89, 34.81], [-6.59, 1.66, 34.19], [-8.69, 0.91, 34.2], [-0.28, 1.67, 33.54], [-9.82, 6.61, 33.29], [-8.45, 2.7, 32.62], [-1.5, 7.43, 32.62], [-7.05, 0.92, 32.0], [-9.64, 0.92, 31.64], [-8.31, 6.61, 31.08], [-0.02, 5.83, 30.94], [-2.01, 6.62, 30.42], [-8.1, 1.55, 30.04], [-10.22, 0.26, 29.63], [-10.11, 2.57, 29.09], [-8.76, 5.98, 28.94]], "largest_force_eV_per_A": 0.131}, "notes_on_the_results": {"warnings": ["Relaxation hadn't settled in the joined cell (0.13 eV/Å)."]}, "run_times": ["structure search with the learned potential PET-MAD and D3 (240 atoms): 1,072 s on 16 vCPUs (AMD EPYC).", "r²SCAN+rVV10 potentials and edges of a bulk crystal in our DFT code (36 atoms): 31 s on 16 vCPUs (AMD EPYC).", "HSE06 band edges of a bulk crystal in our DFT code (36 atoms): 98 s on 60 vCPUs (AMD EPYC).", "r²SCAN+rVV10 relaxation of a slab in our DFT code, 6 runs (144 to 240 atoms): 622 to 10,266 s each on 16 vCPUs (AMD EPYC).", "r²SCAN+rVV10 single point of a slab in our DFT code, 2 runs (240 atoms): 2,201 to 6,497 s each on 60 vCPUs (AMD EPYC, Intel Xeon).", "r²SCAN+rVV10 single point of a slab in our DFT code, 2 runs (144 atoms): 533 to 666 s each on 16 vCPUs (AMD EPYC).", "r²SCAN+rVV10 relaxation of a slab in our DFT code (96 atoms): 99 s on 16 vCPUs (AMD EPYC).", "r²SCAN+rVV10 single point of a slab in our DFT code (96 atoms): 94 s on 16 vCPUs (AMD EPYC)."]}